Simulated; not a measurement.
{"material": "amorphous As₂₆S₇₄", "family": "chalcogenide glasses", "design": {"Ge": 0, "As": 26, "Sb": 0, "Si": 0, "Ga": 0, "chalcogens": {"S": 100}}, "nominal_atomic_percent": {"As": 26, "S": 74.0}, "method": "One small cell of this glass, which a learned potential quenched from the melt. r²SCAN-D3 in the DFT code relaxed the atoms without spin, in a cell whose volume the potential had set, and HSE06 was run on the result. A gap lies between a cell's highest filled and lowest empty levels at Γ. The gap without tail states leaves about four orbitals per hundred atoms out of each band. The formation energy is from the elements' crystals, with no correction. The quench is many orders of magnitude faster than any real melt's, and the glass has no hydrogen or pores, so a deposited film may be denser or lighter. This composition may crystallise or unmix when it is really melted. In tests r²SCAN-D3 lowered the potential's resting cells by 20 to 75 meV/atom, so the potential's structures are approximate.", "check_against_measurements": "None of these values has been checked against measurements.", "atoms_in_the_cell": {"As": 20, "S": 57}, "shows_crystalline_order": false, "formation_energy_ev_per_atom": -0.017, "r2scan_gap_ev": 1.866, "r2scan_gap_without_tail_states_ev": 2.215, "hse06_gap_ev": 2.525, "hse06_gap_without_tail_states_ev": 2.894, "relaxation": {"converged": true, "steps": 36, "energy_change_ev": -2.216, "largest_force_left_ev_per_angstrom": 0.048}, "structure_from_the_learned_potential": {"cubic_cell_side_angstrom": 12.818, "positions_angstrom": {"As": [[6.669, 6.405, 11.128], [5.735, 5.504, 3.974], [3.557, 3.867, 8.419], [2.933, 1.659, 6.204], [5.904, 8.822, 4.68], [12.707, 0.576, 7.504], [11.156, 6.613, 6.079], [3.808, 7.962, 12.414], [7.124, 7.965, 8.441], [0.704, 5.933, 8.386], [8.439, 4.479, 6.191], [10.207, 7.074, 12.396], [2.933, 11.217, 12.249], [7.56, 1.671, 12.593], [12.764, 12.396, 2.55], [6.704, 0.453, 5.73], [9.589, 10.668, 10.55], [5.796, 11.86, 11.08], [8.62, 1.427, 2.949], [2.187, 9.183, 4.166]], "S": [[1.977, 12.599, 3.588], [4.7, 2.109, 7.566], [10.898, 3.485, 11.245], [9.893, 9.759, 8.463], [11.536, 10.096, 11.642], [9.816, 0.14, 1.442], [8.136, 8.752, 5.188], [3.758, 7.307, 1.827], [11.497, 5.13, 7.752], [2.979, 2.862, 10.401], [9.079, 9.257, 3.416], [6.882, 3.679, 4.754], [5.694, 1.301, 11.362], [6.618, 5.815, 8.931], [9.387, 7.799, 8.78], [3.498, 3.367, 2.717], [6.639, 1.693, 1.852], [1.747, 8.515, 9.979], [11.88, 1.597, 3.184], [5.037, 11.195, 0.29], [7.254, 7.44, 1.311], [4.481, 5.962, 11.594], [1.615, 6.765, 6.399], [8.185, 1.254, 7.31], [1.626, 7.626, 11.859], [6.583, 11.358, 7.039], [10.464, 12.642, 9.82], [11.561, 12.057, 5.987], [12.384, 12.081, 9.343], [7.666, 9.379, 1.952], [10.929, 9.05, 0.486], [1.842, 7.785, 2.401], [1.348, 3.933, 10.999], [12.753, 9.599, 4.261], [2.329, 0.516, 0.136], [8.988, 6.359, 1.394], [9.896, 5.327, 4.695], [5.057, 10.224, 6.326], [8.15, 12.412, 4.206], [0.319, 0.344, 0.39], [11.231, 3.992, 0.379], [0.285, 6.048, 5.033], [3.723, 11.671, 10.168], [2.905, 10.915, 2.829], [8.37, 12.376, 0.094], [12.793, 7.975, 9.107], [12.633, 2.59, 10.555], [12.517, 10.25, 6.184], [3.671, 4.595, 4.379], [5.512, 6.866, 5.779], [1.535, 3.533, 2.224], [9.511, 2.429, 6.31], [1.726, 3.318, 7.206], [2.028, 12.686, 7.281], [0.608, 2.66, 3.888], [12.017, 5.869, 0.298], [6.605, 8.625, 10.566]]}}, "structure_relaxed_by_dft": {"cubic_cell_side_angstrom": 12.818, "positions_angstrom": {"As": [[7.068, 6.492, 11.305], [5.781, 5.598, 3.784], [3.326, 3.065, 8.19], [3.204, 0.6, 6.166], [6.021, 8.916, 4.633], [12.771, 0.141, 7.485], [11.617, 6.371, 5.907], [4.124, 7.772, 12.621], [7.283, 7.418, 8.425], [1.082, 5.563, 8.344], [8.668, 4.812, 6.135], [10.035, 7.413, 0.122], [2.927, 11.171, 12.729], [7.216, 1.975, 12.333], [12.446, 12.764, 2.488], [6.779, 0.638, 5.603], [9.821, 10.398, 10.695], [5.696, 11.833, 11.339], [8.476, 2.103, 2.69], [2.081, 9.544, 4.182]], "S": [[1.614, 0.253, 3.547], [4.491, 1.129, 7.986], [10.732, 4.171, 10.715], [9.92, 9.465, 8.616], [11.76, 9.569, 11.606], [9.668, 0.993, 0.978], [8.159, 8.5, 5.222], [3.635, 7.31, 2.011], [12.047, 4.719, 7.484], [2.288, 2.067, 9.991], [9.201, 9.597, 3.706], [6.953, 3.994, 4.921], [5.338, 1.3, 11.334], [6.921, 5.362, 9.298], [9.533, 7.489, 8.984], [3.396, 3.507, 2.132], [6.465, 2.031, 1.689], [1.83, 8.17, 10.176], [11.787, 2.117, 2.834], [5.084, 11.351, 0.65], [7.239, 8.45, 1.301], [5.216, 5.79, 12.422], [1.677, 6.995, 6.562], [7.986, 1.6, 7.377], [2.036, 7.174, 12.027], [7.047, 11.455, 6.732], [10.678, 12.396, 10.05], [11.268, 11.824, 6.156], [12.605, 11.905, 9.498], [7.896, 10.301, 2.435], [11.135, 9.299, 0.73], [1.826, 8.241, 2.315], [1.12, 3.38, 10.997], [12.629, 9.68, 4.088], [2.256, 0.522, 0.178], [8.585, 7.08, 1.863], [10.282, 5.114, 4.567], [5.39, 10.3, 6.452], [8.413, 0.293, 4.089], [0.284, 0.038, 0.262], [10.267, 4.319, 12.744], [0.838, 6.088, 4.96], [3.693, 11.226, 10.547], [2.741, 11.463, 3.033], [8.301, 12.816, 12.636], [0.142, 7.255, 9.54], [11.993, 2.61, 10.552], [11.911, 9.888, 5.997], [4.087, 4.041, 3.98], [5.177, 6.989, 5.505], [1.509, 4.314, 1.971], [9.458, 2.658, 6.503], [2.015, 2.501, 6.41], [1.824, 11.805, 7.082], [0.416, 3.403, 3.482], [11.495, 5.777, 0.703], [6.349, 8.397, 10.273]]}}, "run_times": ["a learned potential's quench at 0.5 K/ps in LAMMPS, 4 melts to a run, 4 runs (400 atoms): 4,756 to 5,339 s each on 4 vCPUs (AMD EPYC).", "a learned potential's quench of 6 small cells in LAMMPS (78 atoms): 179 s on 4 vCPUs (Intel Xeon).", "r²SCAN-D3 relaxation, 6 runs (77 to 78 atoms): 71 to 403 s each on 16 vCPUs (AMD EPYC, Intel Xeon).", "r²SCAN-D3 single point, 6 runs (77 to 78 atoms): 5 to 17 s each on 16 vCPUs (AMD EPYC, Intel Xeon).", "HSE06 single point, 6 runs (77 to 78 atoms): 16 to 35 s each on 16 vCPUs (AMD EPYC, Intel Xeon)."]}